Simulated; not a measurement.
{"formula": "Ca3Pd7Al2", "space_group": "R-3m", "property": "orbital make-up of the electronic states", "method": {"name": "r²SCAN, with Löwdin's projections of the states", "program": "our DFT code", "known_error": "In our tests on 61 crystals, our DFT code and VASP agreed within 0.05 eV on a centre and 1 point on a share nine times in ten, but another choice of orbitals often changes a share by 10 to 60% of itself, and typically moves a centre by 0.1 eV, or by 0.3 for an early metal's d and 0.7 for a metal's p."}, "notes": ["Our DFT code projects the states on free atoms' orbitals, made orthogonal by Löwdin's method, and our own script averages over energy, so counts and shares are approximate.", "A shell's centre is the mean energy of the middle 80% of its filled states, over all its element's atoms, and its marks are the means around their 10% and 90% points. Its count includes its share of the bonds, so a formally empty shell has one too.", "Energies are from the Fermi level, and states are counted down to −12 eV, or −17 for Al 3p. A shell may have gaps between its marks, so its centre is a mean and needn't be a level. Weight in a distant band can pull a mark far out, and the centre too.", "Densities of states are of both spins, and are converged to about 5%, except beside narrow peaks and in dips. Those at the Fermi level are averaged over about 0.1 eV, so beside a steep edge they take in its tail.", "The rest of the states lies in shells that aren't named, such as most elements' outer s, or in no orbital, as between the atoms. Most metals' empty p shells aren't projected on, so their neighbours' counts and shares take in part of that weight.", "The empty d shell of Ca is projected on for the shares, and not for the counts.", "The d shell of Ca is wide enough to take in part of the neighbours' states, so its weight at the Fermi level can be too high."], "structure": {"cell": {"a": 5.557, "c": 24.74}, "sites": [["Ca", "3a", 0, 0, 0], ["Ca", "6c", 0, 0, 0.1403], ["Pd", "3b", 0, 0, 0.5], ["Pd", "18h", 0.1665, 0.8335, 0.2563], ["Al", "6c", 0, 0, 0.3332]], "relaxed_in": "r²SCAN", "starting_structure": "a guess, made by putting other elements into another crystal's structure, and relaxing or resizing it with learned potentials"}, "values": {"filled_shells": {"Pd 4d": {"electrons_per_atom": 9.5, "centre_eV": -3.13, "lower_mark_eV": -4.7, "upper_mark_eV": -1.6}, "Al 3p": {"electrons_per_atom": 2.2, "centre_eV": -3.66, "lower_mark_eV": -6.1, "upper_mark_eV": -0.5}}, "states_at_the_fermi_level_per_eV_per_atom": 0.35, "mean_states_per_eV_per_atom_in_ranges_from_the_fermi_level": {"−1.5 to 0 eV": 0.44, "−0.3 to 0 eV": 0.38, "0 to 0.3 eV": 0.34, "0 to 1.5 eV": 0.42}, "shares_at_the_fermi_level_percent": {"Pd 4d": 28, "Al 3p": 23, "Ca 3d": 18, "the rest": 32}, "states_at_the_fermi_level_per_eV_per_atom_of_its_element": {"Ca 3d": 0.25, "Pd 4d": 0.17, "Al 3p": 0.47}}, "ground_state": {"method": "r²SCAN", "program": "our DFT code", "energy_above_hull_meV_per_atom": 0, "magnetic_order": "none"}, "notes_on_the_results": {"notes": ["Within 1.5 eV of the Fermi level the density of states, per eV and atom and averaged over about 0.1 eV, is highest (0.62) at the lower end of that range. Within 1.5 eV of the Fermi level it is lowest (0.34) at +0.25 eV."]}, "run_times": {"this_property": ["Our DFT code, r²SCAN single point with density of states, 2 runs (12 atoms, 8×8×8 k-mesh, 14×14×14 k-mesh for the density of states): 30 to 41 s each on 16 vCPUs (AMD EPYC).", "Of these, the runs added for the analysis of the shells (methods run: r²SCAN) used 8.0 vCPU-minutes.", "Of these, the runs added for the analysis of the Fermi level (methods run: r²SCAN) used 11 vCPU-minutes.", "A calculation may also rest on runs that weren't added for it."]}}